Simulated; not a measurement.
{"material": "P6₃mc ZnO(10-10) on Fm-3m ZrO₂(111)", "family": "junctions of semiconductors and insulators", "design": {"substrate": "ZrO2 Fm-3m", "film": "ZnO", "fit": 1}, "method": "One abrupt interface between two stoichiometric slabs in vacuum, at 0 K, with the film strained to the substrate. Indices are on the axes of each space group's standard setting. Each crystal was relaxed beforehand in r²SCAN+rVV10 in VASP. The learned potential PET-MAD ranked its faces and endings, and with D3 chose the arrangement, and but for magnetic metals and some other magnets set the film's thinning and inner displacements and each slab's far face, which DFT holds as they are. r²SCAN+rVV10 in our DFT code (PAW, 480 eV, dipole correction) relaxed up to 6 Å on each side of the interface, and the same atoms of each slab alone, for up to three pairs of endings. The values are those of the pair with the highest work of separation less the cost of its two cuts, which is the potential's less what the bare slabs gain in DFT. Band edges are those of the unstrained bulk crystals in HSE06, plus any spin–orbit shift from r²SCAN in VASP, lined up by the atoms' potentials in each slab's middle, and followed to the interface along any field there.", "check_against_measurements": {"summary": "The valence offsets were compared with published measurements on 103 pairs, whatever face was measured, and the conduction offsets on 40, many of them derived from measured gaps. They were 0.91 and 0.93 eV off (root mean square). Half of the valence offsets were within 0.38 eV, but 19 missed by over 1 eV, and the worst by 3.9 eV. Sorted afterwards, those with a face that is said to be made neutral by a partly filled plane, or with a warning of a field, did no better than predicting no change, and those with a gap of over 6 eV were about 1.2 eV off. The work and the dipole are unchecked. About a fifth of the library was added after this comparison: most of its magnets, ordered alloys and semimetals, every crystal of over 24 atoms, and those with Pr, Nd or a noble gas.", "properties": {"valence offset": {"bar": "missed, with a mean error in a change of 0.92 eV, against a bar of 0.35 and 1.76 for predicting no change", "least_change_taken_as_resolved": "0.95 eV"}, "conduction offset": {"bar": "missed, with a mean error in a change of 0.70 eV, against a bar of 0.35 and 1.42 for predicting no change", "least_change_taken_as_resolved": "0.95 eV"}}}, "known_limit": "Our DFT code often warns that a k-mesh, which is shifted off Γ, lacks the crystal's symmetry. For 107 bulk crystals with that warning, the HSE06 gaps were within 0.1 eV of VASP's. Its effect on the slabs is untested.", "warnings": ["Nothing tests how far the two crystals would react in time, or whether this interface could be grown. Other faces, endings or oxygen contents can give very different values."], "substrate": {"formula": "ZrO2", "space_group": "Fm-3m", "lattice_lengths_A": [5.081, 5.081, 5.081], "face": "(111)", "cells_in_the_ending": 1, "outer_planes_before_relaxing": "O, Zr at 0.7 Å, O at 1.5 Å, O at 2.9 Å", "on_the_relaxed_bare_face": "each element's outermost atom lies at a depth of 0.0 Å for O and 0.8 Å for Zr", "hse06_gap_eV": 5.0, "r2scan_rvv10_gap_without_spin_orbit_coupling_eV": 3.89, "spin_orbit_coupling_included": true, "bare_ionisation_energy_eV": 7.88, "bare_electron_affinity_eV": 2.89}, "film": {"formula": "ZnO", "space_group": "P6_3mc", "lattice_lengths_A": [3.232, 3.232, 5.202], "face": "(10-10)", "cells_in_the_ending": 1, "outer_planes_before_relaxing": "ZnO, ZnO at 0.9 Å, ZnO at 2.8 Å", "on_the_relaxed_bare_face": "each element's outermost atom lies at a depth of 0.0 Å for O and 0.3 Å for Zn", "note": "The lattice lengths are the unstrained crystal's, and the bare levels the strained film's.", "hse06_gap_eV": 2.52, "r2scan_rvv10_gap_without_spin_orbit_coupling_eV": 1.19, "spin_orbit_coupling_included": true, "bare_ionisation_energy_eV": 7.19, "bare_electron_affinity_eV": 4.67}, "fit": "2 cells of ZnO(10-10) on 3 of ZrO₂(111), with [1-213] along [1-21], in 33.5 Å² and 127 atoms; the film is strained by +3.6% and −3.7% in the plane and +0.4% along its normal", "values": {"valence_offset_eV": 0.43, "conduction_offset_eV": -2.04, "work_of_separation_J_per_m2": 1.33, "shortest_distance_across_A": 1.95, "interface_dipole_eV": -0.26, "alignment": "straddling (type I), with the lower conduction edge in ZnO and the higher valence edge in ZnO"}, "standard_errors": {}, "definitions": {"valence_offset_eV": "The film's valence edge less the substrate's.", "conduction_offset_eV": "The film's conduction edge less the substrate's.", "work_of_separation_J_per_m2": "The energy to part the interface into two relaxed slabs, with the film still strained.", "shortest_distance_across_A": "The shortest distance between an atom of the substrate and one of the film.", "interface_dipole_eV": "How far joining raises the film's levels against the substrate's, from where a common vacuum level puts them."}, "search": ["the learned potential PET-MAD, with D3's dispersion, relaxed 32 placings, and has a work of separation of 1.35 J/m² for this one", "ZrO₂ ends, before relaxing and in one cell of its face, in O, Zr at 0.7 Å, O at 1.5 Å, O at 2.9 Å", "ZnO ends, before relaxing and in one cell of its face, in ZnO, ZnO at 0.9 Å, ZnO at 2.8 Å"], "other_endings": [], "bonding": "shortest distance across 1.95 Å (Zn–O, the film's atom first); contacts within 1.17 times their covalent radii and 0.7 Å of both atoms' shortest: Zn–O 6.0 per nm² at 1.95–2.03 Å, O–Zr 6.0 per nm² at 2.31–2.32 Å", "structure": {"cell_A": [[0.0, 6.223, 0.0], [-5.389, -3.111, 0.0], [0.0, 0.0, 56.0]], "symbols": "O Zr O O Zr O O Zr O O Zr O O Zr O O Zr O O Zr O O Zr O O Zr O O Zr O O Zr O O Zr O O Zr O O Zr O O Zr O O Zr O O Zr O O Zr O O Zr O O Zr O O Zr O Zn O Zn O Zn O Zn O Zn O Zn O Zn O Zn O Zn O Zn O Zn O Zn O Zn O Zn O Zn O Zn O Zn O Zn O Zn O Zn O Zn O Zn O Zn O Zn O Zn O Zn O Zn O Zn O Zn O Zn O Zn O Zn O", "substrate_atoms": 63, "positions_from_the_learned_potential_A": [[-3.59, 2.07, 7.33], [-3.59, -0.01, 8.12], [-1.79, 1.04, 8.86], [-3.59, -0.0, 10.27], [-1.8, 1.03, 11.02], [-3.59, 2.07, 11.74], [-1.8, 1.04, 13.21], [-3.59, 2.07, 13.95], [-3.59, 0.0, 14.68], [-3.59, 2.07, 16.15], [-3.59, -0.0, 16.88], [-1.8, 1.04, 17.61], [-3.59, -0.0, 19.08], [-1.8, 1.04, 19.82], [-3.59, 2.07, 20.55], [-1.76, 1.06, 22.02], [-3.65, 2.05, 22.76], [-3.57, 0.04, 23.43], [-3.6, 2.03, 25.0], [-3.7, -0.02, 25.74], [-1.52, 1.37, 26.52], [-5.39, -1.04, 7.33], [-0.0, 6.21, 8.12], [-3.59, 4.15, 8.86], [-5.39, 3.11, 10.27], [-3.6, -2.08, 11.02], [-5.39, -1.04, 11.74], [-3.59, -2.07, 13.21], [-5.39, -1.04, 13.95], [-0.0, 0.0, 14.68], [-5.39, -1.04, 16.15], [-0.0, 0.0, 16.88], [-3.59, -2.07, 17.61], [-0.0, 0.0, 19.08], [-3.59, -2.07, 19.82], [-5.39, -1.04, 20.55], [-3.62, -2.08, 22.02], [-5.35, -1.06, 22.73], [-0.02, 6.13, 23.51], [-5.29, -1.09, 24.82], [-0.04, 6.15, 25.81], [-3.65, 4.1, 26.52], [-1.79, 5.19, 7.33], [-1.8, 3.1, 8.12], [-5.39, 1.04, 8.86], [-1.8, 3.11, 10.27], [-0.0, 4.15, 11.02], [-1.8, 5.18, 11.74], [-0.0, 4.15, 13.21], [-1.8, 5.19, 13.95], [-1.8, 3.11, 14.68], [-1.8, 5.19, 16.15], [-1.8, 3.11, 16.88], [-0.0, 4.15, 17.61], [-1.8, 3.11, 19.08], [0.0, 4.15, 19.82], [-1.8, 5.19, 20.55], [-0.01, 4.13, 22.0], [-1.8, -0.97, 22.74], [-1.82, 3.16, 23.49], [-1.88, -0.91, 25.04], [-1.8, 3.14, 25.51], [-0.1, 4.03, 26.3], [-0.83, 4.48, 48.32], [-4.42, -1.74, 48.67], [-3.42, 3.1, 47.83], [-4.4, 1.4, 47.7], [-4.77, 0.76, 45.82], [-3.06, 3.73, 45.9], [-4.75, -2.32, 44.94], [-0.36, 5.29, 44.9], [-0.72, 4.66, 43.08], [-4.41, -1.72, 43.09], [-3.41, 3.1, 42.11], [-4.41, 1.39, 42.11], [-4.76, 0.77, 40.27], [-3.06, 3.72, 40.28], [-4.76, -2.34, 39.31], [-0.36, 5.28, 39.3], [-0.72, 4.66, 37.46], [-4.41, -1.72, 37.47], [-3.41, 3.1, 36.5], [-4.41, 1.39, 36.49], [-4.76, 0.77, 34.65], [-3.06, 3.72, 34.66], [-4.76, -2.34, 33.69], [-0.36, 5.28, 33.68], [-0.71, 4.69, 31.83], [-4.37, -1.72, 31.87], [-0.7, 1.56, 30.95], [-1.72, -0.14, 30.84], [-4.93, 0.95, 28.91], [-2.78, 3.6, 29.15], [-4.46, -2.05, 28.38], [-0.24, 5.72, 28.1], [-3.52, -0.18, 48.32], [-1.72, 2.93, 48.67], [-0.73, 1.54, 47.83], [-1.71, -0.16, 47.7], [-2.08, -0.8, 45.82], [-0.36, 2.17, 45.9], [-2.06, 2.34, 44.94], [-3.05, 0.63, 44.9], [-3.41, -0.01, 43.08], [-1.71, 2.94, 43.09], [-0.72, 1.55, 42.11], [-1.71, -0.17, 42.11], [-2.07, -0.79, 40.27], [-0.36, 2.17, 40.28], [-2.07, 2.32, 39.31], [-3.06, 0.61, 39.3], [-3.41, -0.01, 37.46], [-1.71, 2.94, 37.47], [-0.72, 1.55, 36.5], [-1.71, -0.17, 36.49], [-2.07, -0.79, 34.65], [-0.36, 2.17, 34.66], [-2.07, 2.32, 33.69], [-3.06, 0.61, 33.68], [-3.43, 0.03, 31.81], [-1.67, 2.97, 31.91], [-3.37, 3.08, 30.96], [-4.41, 1.42, 30.82], [-1.97, -0.8, 28.97], [-0.35, 2.26, 29.16], [-2.1, 1.93, 28.32], [-3.31, 0.32, 28.0]], "relaxed_positions_A": [[-3.59, 2.07, 7.33], [-3.59, -0.01, 8.12], [-1.79, 1.04, 8.86], [-3.59, -0.0, 10.27], [-1.8, 1.03, 11.02], [-3.59, 2.07, 11.74], [-1.8, 1.04, 13.21], [-3.59, 2.07, 13.95], [-3.59, 0.0, 14.68], [-3.59, 2.07, 16.15], [-3.59, 0.0, 16.88], [-1.8, 1.04, 17.61], [-3.59, 0.0, 19.08], [-1.8, 1.04, 19.82], [-3.59, 2.07, 20.55], [-1.77, 1.06, 22.03], [-3.65, 2.05, 22.76], [-3.58, 0.03, 23.44], [-3.59, 2.02, 25.01], [-3.72, -0.04, 25.74], [-1.49, 1.4, 26.56], [-5.39, -1.04, 7.33], [-0.0, 6.21, 8.12], [-3.59, 4.15, 8.86], [-5.39, 3.11, 10.27], [-3.6, -2.08, 11.02], [-5.39, -1.04, 11.74], [-3.59, -2.07, 13.21], [-5.39, -1.04, 13.95], [0.0, 0.0, 14.68], [-5.39, -1.04, 16.15], [0.0, 0.0, 16.88], [-3.59, -2.07, 17.61], [0.0, 0.0, 19.08], [-3.59, -2.07, 19.82], [-5.39, -1.04, 20.55], [-3.62, -2.08, 22.02], [-5.35, -1.05, 22.73], [-0.02, 6.12, 23.51], [-5.3, -1.11, 24.82], [-0.05, 6.14, 25.82], [-3.66, 4.11, 26.53], [-1.79, 5.19, 7.33], [-1.8, 3.1, 8.12], [-5.39, 1.04, 8.86], [-1.8, 3.11, 10.27], [-0.0, 4.15, 11.02], [-1.8, 5.18, 11.74], [0.0, 4.15, 13.21], [-1.8, 5.19, 13.95], [-1.8, 3.11, 14.68], [-1.8, 5.19, 16.15], [-1.8, 3.11, 16.88], [0.0, 4.15, 17.61], [-1.8, 3.11, 19.08], [0.0, 4.15, 19.82], [-1.8, 5.19, 20.55], [-0.01, 4.13, 21.99], [-1.8, -0.97, 22.75], [-1.81, 3.17, 23.49], [-1.89, -0.89, 25.05], [-1.8, 3.14, 25.52], [-0.1, 4.03, 26.3], [-0.82, 4.48, 48.33], [-4.41, -1.73, 48.68], [-3.41, 3.1, 47.84], [-4.39, 1.4, 47.71], [-4.76, 0.76, 45.83], [-3.05, 3.73, 45.91], [-4.74, -2.32, 44.95], [-0.35, 5.3, 44.91], [-0.71, 4.66, 43.09], [-4.4, -1.72, 43.1], [-3.41, 3.1, 42.12], [-4.4, 1.39, 42.12], [-4.75, 0.77, 40.28], [-3.05, 3.72, 40.29], [-4.75, -2.34, 39.32], [-0.35, 5.28, 39.31], [-0.71, 4.66, 37.47], [-4.4, -1.72, 37.48], [-3.41, 3.1, 36.51], [-4.4, 1.39, 36.5], [-4.75, 0.77, 34.66], [-3.05, 3.72, 34.67], [-4.75, -2.34, 33.7], [-0.35, 5.28, 33.69], [-0.7, 4.7, 31.84], [-4.35, -1.72, 31.88], [-0.69, 1.56, 30.97], [-1.71, -0.13, 30.84], [-4.92, 0.95, 28.92], [-2.77, 3.6, 29.16], [-4.46, -2.05, 28.4], [-0.23, 5.72, 28.1], [-3.51, -0.18, 48.33], [-1.71, 2.93, 48.68], [-0.72, 1.55, 47.84], [-1.7, -0.16, 47.71], [-2.07, -0.8, 45.83], [-0.35, 2.17, 45.91], [-2.05, 2.35, 44.95], [-3.04, 0.63, 44.91], [-3.4, -0.01, 43.09], [-1.7, 2.95, 43.1], [-0.71, 1.55, 42.12], [-1.7, -0.16, 42.12], [-2.06, -0.78, 40.28], [-0.35, 2.17, 40.29], [-2.06, 2.33, 39.32], [-3.05, 0.61, 39.31], [-3.4, -0.01, 37.47], [-1.7, 2.95, 37.48], [-0.71, 1.55, 36.51], [-1.7, -0.16, 36.5], [-2.06, -0.78, 34.66], [-0.35, 2.17, 34.67], [-2.06, 2.33, 33.7], [-3.05, 0.61, 33.69], [-3.42, 0.03, 31.82], [-1.66, 2.97, 31.92], [-3.36, 3.09, 30.97], [-4.4, 1.42, 30.83], [-1.97, -0.79, 28.98], [-0.34, 2.27, 29.18], [-2.1, 1.93, 28.34], [-3.31, 0.31, 27.99]], "largest_force_eV_per_A": 0.055}, "run_times": ["structure search with the learned potential PET-MAD and D3 (127 atoms): 316 s on 16 vCPUs (AMD EPYC).", "r²SCAN+rVV10 potentials and edges of a bulk crystal in our DFT code, 2 runs (3 to 4 atoms): 3 to 4 s each on 16 vCPUs (AMD EPYC).", "HSE06 band edges of a bulk crystal in our DFT code, 2 runs (3 to 4 atoms): 7 to 13 s each on 16 vCPUs (Intel Xeon).", "r²SCAN+rVV10 relaxation of a slab in our DFT code, 3 runs (63 to 127 atoms): 28 to 224 s each on 16 vCPUs (AMD EPYC).", "r²SCAN+rVV10 single point of a slab in our DFT code, 3 runs (63 to 127 atoms): 23 to 191 s each on 16 vCPUs (AMD EPYC, Intel Xeon)."]}